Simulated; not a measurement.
{"reaction": "SiF4 + HCl → SiClF3 + HF", "what": "Protolysis in the gas: the Cl of HCl takes the place of F on Si, and that leaves with its H.", "about": "One reaction of two uncharged molecules in the gas. The first is a precursor for atomic layer or chemical vapour deposition, a fragment of one or the product of its earlier exchanges, and the other a co-reactant, etchant, by-product or radical that it may meet. Such reactions run where doses overlap, and are only analogues of those on a surface. The reaction was listed by rule, so the same pair may react faster in another way, and its molecules may never have been made. Each is taken as a monomer, though some, such as BH3 and many of Al's, dimerise. Formulas show which atoms are joined, and no multiple bonds.", "method": {"program": "PySCF 2.15.1, in Gaussian basis sets with density fitting. Elements beyond Kr have scalar-relativistic core potentials, and lighter ones no relativity.", "search": "The learned potential OrbMol-v2 searched each molecule's shapes, conformers and spins. It sought the path from random guesses with the bonds half made, and by drawing the free molecules together, and followed each saddle down on both sides. Isomers of one complex are taken to interconvert freely.", "structures": "The lowest few forms of each molecule and the lowest path's saddles were relaxed in ωB97X-D3(BJ), in def2-TZVP with def2-SVP on C and H. So were that path's intermediates, and the reactants' complex and the deepest one where the potential binds them by over 34 kJ/mol, in one whole spin. That functional also gave the harmonic vibrations (by finite differences), the dipoles, the Mayer bond orders and the Hirshfeld charges, whose free atoms are spherical, spin-restricted Hartree–Fock ones.", "energies": "Single points on those structures in def2-TZVPD, with no counterpoise correction. ωB97M-V is the main method, and each molecule has the spin that is lowest in it. Open shells are unrestricted, and so is a singlet saddle, pair's complex or molecule with a partly filled d shell, where ωB97X-D3(BJ) finds that lower. Those states were tested for stability only in that functional, from which the others start. The d⁰ molecules of Cr, Ru and Os were tested too, unless a doubt says otherwise, but are taken as open shells only where all four functionals prefer that by 8 kJ/mol or more, since exact exchange favours it. Other singlet molecules are restricted and untested. r²SCAN has no exact exchange, and usually puts barriers too low. Spin–orbit coupling is left out, but for the levels of free O, OH and halogen atoms, which are from separate first-order PBE0 runs in our DFT code.", "CCSD(T)": "On restricted Hartree–Fock orbitals with a frozen core, in def2-TZVPP, plus MP2's change on going to def2-QZVPP. It isn't extrapolated to a complete basis. Transition metals' outer s and p shells, and the d shells of Ga to Br and In to I, are correlated in these valence bases with no counterpoise correction, which overbinds their saddles and complexes (by up to 26 kJ/mol, or 39%, in a few tests in MP2).", "thermal_terms": "Ideal gases at 1 bar, of rigid rotors with unscaled harmonic vibrations, each in one conformer. The entropy of modes under about 100 cm⁻¹ is damped by Grimme's formula. All the methods share these terms.", "rates": "Transition-state theory from the free reactants over each saddle, with Eckart's tunnelling. That is in series with their meeting, as hard spheres 5 Å across, and with the products' parting, by detailed balance with such a meeting (or for a single product, with its falling apart at kT/h). They're forward rates, in the limit of high pressure, with any complex in a steady state. An error of 10 kJ/mol changes one eightfold at 300 °C. The shared entropies' error can be tenfold too, and isn't in the spread."}, "known_errors": ["Against measurements on small molecules, ωB97M-V missed three of our five marks. Its reaction enthalpies are off by 7 kJ/mol on average (8%) in 27 cases with no transition metal, which passed, and by 20 (24%) in 14 with one, which missed. Its 16 rates of abstraction are off threefold on average, which passed. Its 12 other rates are off twentyfold, and their changes between like cases by 106%, which missed. The worst are its only two of transition metals: Ti(NMe2)4 with NH3 is ten million times too slow, for no known reason, and Fe(CO)4 with H2, which changes spin, 20,000 times too fast. Its 20 activation energies are off by 7 kJ/mol (42%), which missed. In that order CCSD(T), which lacks that Ti case, is off by 6%, 16%, elevenfold, eightfold and 21%. Four more cases have no calculated rate. Nearly all the rates are of silanes and germanes, and none is of Mo, W, Ru, Rh or Ir, nor of an exchange between centres, a silylation, an addition to an oxo or a transfer of O.", "In 47 random cases with a rate, most of them small, a separate search from other random starts gave one over ten times higher in 1 (2%), by 300,000 times, and over ten times lower in 2.", "DFT refines only the potential's lowest saddle for a stage, unless that fails. "], "molecules": {"SiF4": {"spin": "singlet", "reacting_bonds": ["Si–F 1.57 Å, order 1.20"], "charges_e": ["Si +0.69"], "dipole_D": 0.0, "symmetry_number": 12}, "HCl": {"spin": "singlet", "reacting_bonds": ["H–Cl 1.28 Å, order 0.99"], "dipole_D": 1.26, "symmetry_number": 1}, "SiClF3": {"spin": "singlet", "reacting_bonds": ["Si–Cl 2.00 Å, order 1.28"], "charges_e": ["Si +0.59"], "dipole_D": 0.63, "symmetry_number": 3}, "HF": {"spin": "singlet", "reacting_bonds": ["H–F 0.93 Å, order 0.97"], "dipole_D": 1.9, "symmetry_number": 1}}, "reaction_enthalpy_at_298_K_kJ_mol": {"ωB97M-V": 55.0, "PW6B95-D3(BJ)": 55.0, "PBE0-D3(BJ)": 49.9, "r²SCAN-D4": 57.4, "CCSD(T)": 60.2, "range": "10.3 kJ/mol, 19% of their mean size", "signs": "agree"}, "of_which_zero_point_kJ_mol": 3.1, "reaction_entropy_at_298_K_J_mol_K": 10.5, "ωB97M-V_reaction_free_energy_at_1_bar_kJ_mol": {"100 °C": 51.1, "200 °C": 50.0, "300 °C": 48.8, "400 °C": 47.5}, "paths": [{"whole_spin": "singlet", "tries": 192, "path": "The lowest found. A lower one may exist.", "stages": [{"saddle_between": "the reactants' complex and the products' complex, by descents in DFT", "imaginary_mode_cm-1": "745i", "enthalpy_over_the_free_reactants_at_298_K_kJ_mol": {"ωB97M-V": 153.0, "PW6B95-D3(BJ)": 152.0, "PBE0-D3(BJ)": 144.3, "r²SCAN-D4": 138.9, "CCSD(T)": 172.3, "range": "33.4 kJ/mol, 22% of their mean size", "signs": "agree"}, "of_which_zero_point_kJ_mol": 0.0, "entropy_at_298_K_J_mol_K": -126.8, "parting": ["Si–F 1.78 Å, order 0.76", "H–Cl 1.46 Å, order 0.60"], "forming": ["Si–Cl 2.32 Å, order 0.70", "H–F 1.25 Å, order 0.32"], "charge_on_the_first_reactants_atoms_e": -0.15, "structure_Å": "F 0.00 0.00 0.00; Si -1.16 -1.07 0.03; F -2.62 -0.60 -0.31; F -0.81 -1.89 -1.29; F -1.44 -0.74 1.76; Cl -0.80 -3.07 1.17; H -1.18 -1.94 2.01"}]}], "rates": {"°C": [100, 200, 300, 400], "log10_rate_constant_cm3_per_molecule_and_s": {"ωB97M-V": [-34.3, -29.7, -26.7, -24.5], "PW6B95-D3(BJ)": [-34.2, -29.6, -26.6, -24.4], "PBE0-D3(BJ)": [-33.1, -28.8, -25.9, -23.8], "r²SCAN-D4": [-32.3, -28.2, -25.4, -23.4], "CCSD(T)": [-37.0, -31.9, -28.4, -26.0], "range": [4.7, 3.7, 3.0, 2.6]}, "ωB97M-V_log10_chance_per_collision": [-25.0, -20.4, -17.4, -15.3], "ωB97M-V_limited_at_300_°C_by": "a saddle", "ωB97M-V_tunnelling_factor_at_the_highest_saddle": [1.5, 1.3, 1.2, 1.1]}, "run_times": ["search over shapes, conformers and spins, with the learned potential OrbMol-v2, 4 runs (2 to 5 atoms): 10 to 21 s each on 4 vCPUs (AMD EPYC).", "ωB97X-D3(BJ) relaxations and vibrations, and single points in four functionals, in PySCF, 2 runs (5 atoms): 58 to 79 s each on 8 vCPUs (AMD EPYC).", "ωB97X-D3(BJ) relaxations and vibrations, and single points in four functionals, in PySCF, 2 runs (2 atoms): 8 to 10 s each on 4 vCPUs (AMD EPYC).", "search for a reaction's path, with the learned potential OrbMol-v2, 2 runs (7 atoms): 142 to 187 s each on 16 vCPUs (AMD EPYC).", "ωB97X-D3(BJ) saddle search and vibrations, and single points in four functionals, in PySCF (7 atoms): 538 s on 8 vCPUs (AMD EPYC).", "CCSD(T) in a triple-zeta basis, and MP2 in that and a quadruple-zeta one, in PySCF, 3 runs (5 to 7 atoms): 86 to 299 s each on 8 vCPUs (AMD EPYC, Intel Xeon).", "CCSD(T) in a triple-zeta basis, and MP2 in that and a quadruple-zeta one, in PySCF, 2 runs (2 atoms): 4 s each on 4 vCPUs (AMD EPYC)."]}